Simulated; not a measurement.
{"formula": "IrB", "space_group": "Cmcm", "property": "Bader charges", "method": {"name": "r²SCAN, with Bader's analysis of the density", "program": "our DFT code", "known_error": "In our tests on over 100 crystals, our DFT code's and VASP's mean charges of an element differed by 0.01 e in the median, and by about 0.3 e at most, in perchlorates, where our DFT code's match a calculation with all the electrons."}, "notes": ["A Bader charge is not an oxidation state: in a salt it's usually smaller, and in an alloy it also counts how the atoms share the space.", "Our own script averages the atoms' charges, and gives any maximum of the density on a bond between two like atoms of a non-metal or metalloid to those atoms.", "Electrons between the atoms, as in an electride, count as an atom's unless the density has a maximum there.", "The values leave out spin–orbit coupling."], "caution": "The crystal's structure or ground state is in some doubt; see the notes after the results.", "structure": {"cell": {"a": 3.984, "b": 5.853, "c": 3.944}, "sites": [["Ir", "4c", 0, 0.2466, 0.25], ["B", "4c", 0, 0.6057, 0.25]], "relaxed_in": "r²SCAN", "starting_structure": "a guess, made by putting other elements into another crystal's structure, and relaxing or resizing it with learned potentials"}, "values": {"mean_charges_e": {"Ir": -0.47, "B": 0.47}, "mean_basin_volumes_Å3": {"Ir": 17.1, "B": 5.9}}, "ground_state": {"method": "r²SCAN", "program": "our DFT code", "energy_above_hull_meV_per_atom": 0, "magnetic_order": "none"}, "notes_on_the_results": {"notes": ["The remaining notes are on the crystal's structure and ground state.", "The crystal's relaxation began in space group Pnma with 8 atoms in the primitive cell, and ended within 0.03 Å of the higher symmetry of space group Cmcm.", "Learned potentials relaxed some other structures of this formula and put them higher, and DFT didn't calculate them, so one may still be lower."]}, "run_times": {"this_property": ["Our DFT code, r²SCAN single point with Bader charges (4 atoms, 4,608 k-points): 24 s on 4 vCPUs (AMD EPYC)."]}}